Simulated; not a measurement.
{"formula": "LaPdF7", "space_group": "P2_1/c", "property": "effective masses", "method": {"name": "r²SCAN without spin–orbit coupling or phonons, as the bare bands' conductivity masses, averaged over each edge's carriers at 300 K", "program": "The DFT code and BoltzTraP2 26.3.1"}, "notes": ["A carrier's mass is the harmonic mean over directions.", "The distance to the next band is the least at one k-point, among the states within 0.1 eV of the edge.", "Coordinates of k are in the reciprocal axes of the conventional cell.", "The remaining notes are on the crystal's structure and ground state.", "In our tests on compounds of Rh, Ir, Pd, Pt or Au with oxygen or a halogen, the gap in r²SCAN was typically 30 to 50% narrower than HSE06's, which may itself be too wide."], "caution": "Some of these results are doubtful; see the notes after them.", "structure": {"cell": {"a": 9.208, "b": 5.572, "c": 12.336, "beta": 118.45}, "sites": [["La", "4e", 0.1903, 0.2375, 0.2635], ["Pd", "4e", 0.2736, 0.7439, 0.0421], ["F", "4e", 0.0379, 0.7432, 0.9531], ["F", "4e", 0.0379, 0.6121, 0.7291], ["F", "4e", 0.2619, 0.5674, 0.1707], ["F", "4e", 0.2796, 0.05, 0.4641], ["F", "4e", 0.2725, 0.0341, 0.1241], ["F", "4e", 0.2894, 0.5764, 0.4162], ["F", "4e", 0.4906, 0.2353, 0.3652]], "relaxed_in": "r²SCAN", "starting_structure": "a guess, made by putting other elements into another crystal's structure, and relaxing or resizing it with learned potentials"}, "values": {"electron_mass_mₑ": 16, "electron_masses_by_direction_mₑ": {"at 9° from c": 8.0, "at 9° from the normal to the bc plane": 27, "along b": 35}, "electron_density_of_states_mass_mₑ": 17, "effective_density_of_conduction_states_at_300_K_per_cm3": 1.8e+21, "conduction_bottom_at": "Γ", "distance_to_the_next_conduction_band_eV": 0.0, "hole_mass_mₑ": 7.5, "hole_masses_by_direction_mₑ": {"at 8° from the normal to the bc plane": 5.1, "along b": 9.0, "at 8° from c": 11}, "hole_density_of_states_mass_mₑ": 13, "effective_density_of_valence_states_at_300_K_per_cm3": 1.2e+21, "valence_top_at": "near k = (0.49, 0.39, 0)", "distance_to_the_next_valence_band_eV": 0.0}, "ground_state": {"method": "r²SCAN", "program": "dft", "energy_above_hull_meV_per_atom": 0, "magnetic_order": "none"}, "notes_on_the_results": {"notes": ["With spin–orbit coupling the conduction bottom is at a point near k = (0, 0.25, 0), so the electrons' masses may differ from these.", "With spin–orbit coupling the valence top is at Γ, so the holes' masses may differ from these.", "The gap of these bands, 2.55 eV, is well under HSE06's with spin–orbit coupling, 4.27, so their edges may be other states than the real ones, or have other shapes."], "on_the_method": {"known_error": "We have no test on bands as narrow as its electrons' and holes', whose masses depend strongly on the functional, and whose real carriers often hop as small polarons."}}, "run_times": {"this_property": ["r²SCAN single point with band energies, 6 runs (36 atoms, 24 k-points): from 11 s (bands at 2 k-points) to 97 s (bands at 320 k-points) on 16 vCPUs (AMD EPYC), summing to 4.8 min.", "BoltzTraP2, band interpolation and Boltzmann transport (36 atoms, 20 bands, 495 irreducible k-points): 6 s on 4 vCPUs (Intel Xeon).", "Together these used 78 vCPU-minutes."]}}